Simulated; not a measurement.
{"formula": "Fr2KAs", "space_group": "P6_3/mmc", "property": "effective masses", "method": {"name": "r²SCAN+rVV10 without spin–orbit coupling or phonons, as the bare bands' conductivity masses, averaged over each edge's carriers at 300 K", "program": "The DFT code and BoltzTraP2 26.3.1", "known_error": "Our tests don't cover masses that fail their checks, or that are from a gap under 0.1 eV."}, "notes": ["Carrier masses, by BoltzTraP2 on the DFT code's bands in r²SCAN+rVV10 without spin–orbit coupling, whose gap is 0.07 eV. They are averaged over the carriers in all of a band edge's valleys at 300 K, with one relaxation time. The figures in these notes are only a guide, and aren't given as values.", "The remaining notes are on the crystal's structure and ground state.", "Rough estimates, from structures that learned potentials relaxed, put some other structures of this formula higher, and DFT didn't calculate them.", "Nearly all the compounds of Fr from which the hull is built are copies of like elements' compounds, so a missing competing phase is likelier than usual."], "caution": "Some of these results are doubtful; see the notes after them.", "values": {"electron_mass_mₑ": null, "hole_mass_mₑ": null}, "structure": {"cell": {"a": 5.903, "c": 12.011}, "sites": [["Fr", "4f", "1/3", "2/3", 0.5868], ["K", "2b", 0, 0, 0.25], ["As", "2c", "1/3", "2/3", 0.25]], "relaxed_in": "r²SCAN+rVV10", "starting_structure": "a guess, made by putting other elements into another crystal's structure, with its cell estimated from like compounds, by learned potentials and a fit to DFT's volumes"}, "ground_state": {"method": "r²SCAN+rVV10", "program": "dft", "energy_above_hull_meV_per_atom": 0, "magnetic_order": "none"}, "notes_on_the_results": {"notes": ["Electrons, whose edge lies at Γ: 0.15 mₑ in the ab plane and 0.10 along c, with a harmonic mean of 0.13. Their density-of-states mass, with all bands and valleys, is 0.12 mₑ. At the edge's own wavevector, the next band lies 1.94 eV higher. Among the states within 0.1 eV of the edge, that vertical distance falls to about 1.72 eV.", "Holes, whose edge lies at M: 2.22 mₑ in the ab plane and 2.49 along c, with a harmonic mean of 2.30. Their density-of-states mass, with all bands and valleys, is 4.55 mₑ. At the edge's own wavevector, the next band lies 0.19 eV lower. Among the states within 0.1 eV of the edge, that vertical distance falls to zero.", "With a gap under 0.1 eV the masses are unsure, since a slight error in the levels could close it, or change a light mass greatly.", "The remaining notes are on the crystal's structure and ground state.", "In r²SCAN+rVV10, a gap as narrow as this crystal's is often half the real one, or less."]}, "run_times": {"this_property": ["r²SCAN+rVV10 single point with band energies, 2 runs (8 atoms, 196 k-points): 48 s (bands at 20 k-points) and 67 s (bands at 24 k-points) on 4 vCPUs (Intel Xeon).", "r²SCAN+rVV10 single point with band energies, 4 runs (8 atoms, 196 k-points): from 23 s (bands at 121 k-points) to 53 s (bands at 320 k-points) on 16 vCPUs (Intel Xeon), summing to 2.5 min.", "BoltzTraP2, band interpolation and Boltzmann transport (8 atoms, 7 bands, 212 irreducible k-points): 11 s on 4 vCPUs (AMD EPYC).", "Together these used 49 vCPU-minutes."]}}